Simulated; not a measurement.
{"formula": "Hf4PdZn", "space_group": "Cmmm", "property": "Bader charges", "method": {"name": "r²SCAN, with Bader's analysis of the density", "program": "our DFT code", "known_error": "In our tests on over 100 crystals, our DFT code's and VASP's mean charges of an element differed by 0.01 e in the median, and by about 0.3 e at most, in perchlorates, where our DFT code's match a calculation with all the electrons."}, "notes": ["A Bader charge is not an oxidation state: in a salt it's usually smaller, and in an alloy it also counts how the atoms share the space.", "Our own script averages the atoms' charges, and gives any maximum of the density on a bond between two like atoms of a non-metal or metalloid to those atoms.", "Electrons between the atoms, as in an electride, count as an atom's unless the density has a maximum there.", "The values leave out spin–orbit coupling."], "caution": "Some of these results are doubtful; see the notes after them.", "structure": {"cell": {"a": 4.503, "b": 11.495, "c": 4.505}, "sites": [["Hf", "4i", 0, 0.3407, 0], ["Hf", "4j", 0, 0.1597, 0.5], ["Pd", "2a", 0, 0, 0], ["Zn", "2c", 0.5, 0, 0.5]], "relaxed_in": "r²SCAN", "starting_structure": "a guess, made by putting other elements into another crystal's structure, and relaxing or resizing it with learned potentials"}, "values": {"mean_charges_e": {"Hf": null, "Pd": -1.62, "Zn": -0.95}, "mean_basin_volumes_Å3": {"Hf": 17.8, "Pd": 23.5, "Zn": 19.2}, "electrons_outside_the_atoms_per_formula_unit": null}, "ground_state": {"method": "r²SCAN", "program": "our DFT code", "energy_above_hull_meV_per_atom": 0, "magnetic_order": "none"}, "notes_on_the_results": {"notes": ["The density has maxima away from the nuclei, whose 0.61 electrons per formula unit belong to no atom.", "Some are so faint that a small change of the density could remove them. Hf has +0.79 e with them and about +0.64 without, so its charge is not settled.", "The basins leave out 2% of the cell, where the density is under 0.001 electrons per bohr³ or belongs to no atom."]}, "run_times": {"this_property": ["Our DFT code, r²SCAN single point with Bader charges (6 atoms, 864 k-points): 65 s on 4 vCPUs (AMD EPYC)."]}}